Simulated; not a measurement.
{"series": "Pairs of B on a site of C with a defect between the sites in 4H-SiC, at the charge +1", "what_changes": "the partner", "about": "These values are gathered from the members' own records, and the series may have further members that aren't given here. A pair of members is compared in the methods that have both. The methods disagree on it if two put it in opposite orders, each by more than any stated margin, and it's otherwise too close to tell if one is within that margin. Signs are counted likewise. A percentage is null where the mean size is within the margin. Agreement between methods doesn't show that they're right.", "quantities": [{"quantity": "the relaxation volume with the Fermi level tied to the conduction band's edge, in Å³", "methods_and_checks": ["Plane-wave PAW DFT, from supercells' stresses, with each method on its own lattice. Against measurements, and as a share of their mean size, HSE06 missed the volumes of 12 dopants in Si, Ge, GaAs and diamond by 20% on average, the pressure shifts of 16 levels in Si, Ge, GaAs and InP by 19%, and the traceless dipoles of 6 defects in Si and diamond by 26%, with every clear sign right. Most of those levels' shifts are largely the band's own. No other host was checked, and so no oxide or nitride."], "members": [{"member": "an interstitial F", "HSE06": 13.9, "DD-r²SCAN": 13.9, "r²SCAN": 14.2}, {"member": "an interstitial O", "HSE06": 12.5, "DD-r²SCAN": 12.7, "r²SCAN": 12.8}], "agreement": {"margin": 0.7, "all methods": {"on_each_member's_sign": {"agree": 2, "disagree": 0}, "on_each_pair's_order": {"agree": 1, "disagree": 0}}, "DD-r²SCAN against HSE06": {"on_each_member's_sign": {"agree": 2, "disagree": 0}, "on_each_pair's_order": {"agree": 1, "disagree": 0}, "mean_difference": 0.1, "mean_absolute_difference_as_percent_of_the_mean_size": 0.8, "mean_absolute_difference_in_changes_between_members_as_percent_of_their_mean_size": 14.3}, "r²SCAN against HSE06": {"on_each_member's_sign": {"agree": 2, "disagree": 0}, "on_each_pair's_order": {"agree": 1, "disagree": 0}, "mean_difference": 0.3, "mean_absolute_difference_as_percent_of_the_mean_size": 2.3, "mean_absolute_difference_in_changes_between_members_as_percent_of_their_mean_size": 0.0}}}]}